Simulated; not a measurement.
{"formula": "CsHg2F8", "space_group": "Immm", "property": "plasma frequency and Fermi velocity", "method": {"name": "r²SCAN", "program": "The DFT code and BoltzTraP2 26.3.1", "known_error": "In our tests on 28 metals, its plasma frequencies missed the measured ones by 13% in the median and were mostly too high, most of all in the magnets Fe and FeSn, at 1.7 and 2.6 times the measured."}, "notes": ["BoltzTraP2 interpolated the bands from 722 irreducible k-points. The sums over the Fermi surface are at 300 K, without spin–orbit coupling. The plasma frequency is Drude's, unscreened. All electrons are taken to have one mean free path λ, which isn't calculated. Correlations that make electrons heavier are left out.", "These are the figures of the magnetic order that is given, and can change much with that order.", "The remaining notes are on the crystal's structure and ground state.", "Without a U, r²SCAN can turn an insulating oxide or halide with moments into a metal.", "r²SCAN can give a metal moments that are too large, or that the real one lacks, and can choose the wrong order."], "caution": "Some of these results are doubtful; see the notes after them.", "structure": {"cell": {"a": 5.063, "b": 6.335, "c": 13.766}, "sites": [["Cs", "2a", 0, 0, 0], ["Hg", "4j", 0.5, 0, 0.2653], ["F", "4j", 0.5, 0, 0.1216], ["F", "4j", 0.5, 0, 0.4078], ["F", "8l", 0, 0.1852, 0.2317]], "relaxed_in": "r²SCAN", "starting_structure": "a guess, made by putting other elements into another crystal's structure, and relaxing or resizing it with learned potentials"}, "values": {"plasma_frequency_eV": 1.43, "rms_fermi_velocity_1e5_m_per_s": 2.82, "resistivity_times_mean_free_path_1e-16_ohm_m2": 67.3, "lowest_plasma_frequency_eV": 0.04, "highest_plasma_frequency_eV": 2.48, "resistivity_times_mean_free_path_along_best_axis_1e-16_ohm_m2": 22.5, "resistivity_times_mean_free_path_along_worst_axis_1e-16_ohm_m2": null}, "ground_state": {"method": "r²SCAN", "program": "dft", "energy_above_hull_meV_per_atom": 0, "magnetic_order": "antiferromagnetic", "kind_of_order_is_decided_in_this_method": false}, "notes_on_the_results": {"notes": ["The plasma frequency is 2.48 eV along b, 0.11 along c and 0.04 along a, with a root mean square of 1.43. On their own k-mesh, these sums have 0.20 states per eV and atom at the Fermi level.", "The resistivity times λ is 22.5 × 10⁻¹⁶ Ω m² along b, 11000 along c and 84000 along a, with a harmonic mean of 67.3. A product of over 999 isn't given as a value, since it is only rough, and the k-mesh's noise can make it far too low.", "A plasma frequency under 0.2 eV may be mostly the k-mesh's noise.", "Its free electrons move almost only along one direction. Such a metal often opens a gap by a Peierls distortion, which needs a larger cell or less symmetry than the relaxation allows.", "The remaining notes are on the crystal's structure and ground state.", "The crystal's relaxation moved far from the starting structure.", "The crystal's relaxation began in space group C2 with 11 atoms in the primitive cell, and ended within 0.03 Å of the higher symmetry of space group Immm.", "The magnetic order is undecided, since the lowest states are too close to rank with confidence.", "The ground state's Fermi level lies about 0.4 eV above a gap of about 1.4 eV, with 2 electrons between them for every 22 atoms."]}, "run_times": {"this_property": ["r²SCAN single point with band energies, 6 runs (22 atoms, 240 k-points, spin-polarised): from 43 s (bands at 91 k-points) to 2.0 min (bands at 320 k-points) on 16 vCPUs, summing to 8.2 min.", "BoltzTraP2, band interpolation and Boltzmann transport, 3 runs (22 atoms, 8 bands): from 2 s (91 irreducible k-points) to 5 s (722 irreducible k-points) on 4 vCPUs (AMD EPYC), summing to 10 s.", "Together these used 2.2 vCPU-hours."]}}